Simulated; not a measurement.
{"material": "Fd-3m YIr₂(110) on P2₁/c Ba₂TiO₄(10-1)", "family": "metals on semiconductors and insulators", "design": {"substrate": "Ba2TiO4", "film": "YIr2", "fit": 1}, "method": "One abrupt interface between two stoichiometric slabs in vacuum, at 0 K, with the film strained to the substrate. Indices are on the axes of each space group's standard setting. Each crystal was relaxed beforehand in r²SCAN+rVV10 in VASP. The learned potential PET-MAD ranked its faces and endings, and with D3 chose the arrangement, and but for magnetic metals and some other magnets set the film's thinning and inner displacements and each slab's far face, which DFT holds as they are. r²SCAN+rVV10 in our DFT code (PAW, 480 eV, dipole correction) relaxed up to 6 Å on each side of the interface, and the same atoms of each slab alone, for up to three pairs of endings. The values are those of the pair with the highest work of separation less the cost of its two cuts, which is the potential's less what the bare slabs gain in DFT. Band edges are those of the unstrained bulk crystals in HSE06, plus any spin–orbit shift from r²SCAN in VASP, lined up by the atoms' potentials in each slab's middle, and followed to the interface along any field there.", "check_against_measurements": {"summary": "The barriers were compared with published measurements on 249 pairs, whatever face was measured and with a pair's two barriers related by its measured gap, and were 0.45 eV off for electrons and 0.53 for holes (root mean square), with the largest misses on wide gaps. Their differences between two substrates under one metal beat predicting none, though for electrons only narrowly without the gaps of over 5 eV, but those between two metals on one substrate didn't: they were 0.44 eV off against 0.38, though 70% of those measured at 0.2 eV or more had the right sign. The works were compared with those of 62 pairs, mostly from liquid drops on ceramics or glass and then raised by 28% (the median by which the solid metals' calculated surface energies exceed their liquids' measured surface tensions), and were 0.76 J/m² too high on average, most of all on nitrides, SiC and diamond, and their differences were worse than predicting none (1.04 against 0.54 J/m²). The dipole is unchecked. Where two metals' barriers were calculated to differ by 0.65 eV or more, the measured difference was typically a third of that, so a ranking of metals is the calculation's, and may not hold in real contacts. The 25 electron barriers that were calculated at 0.6 eV or less, with 1.5 eV or more for holes, were 0.5 eV too low on average. About a fifth of the library was added after this comparison: most of its magnets, ordered alloys and semimetals, every crystal of over 24 atoms, and those with Pr, Nd or a noble gas. Eleven electron barriers with those metals, seven of them Cr's, were then 0.77 eV off, or 0.43 without Cr on BN, which was 2.2 eV too low. Three more were stopped unfinished.", "properties": {"electron barrier": {"bar": "missed, with an error in a change of substrate of 0.63 eV, against a bar of 0.40 and 1.31 for predicting no change", "least_change_taken_as_resolved": "0.65 eV"}, "hole barrier": {"bar": "missed, with an error in a change of substrate of 0.80 eV, against a bar of 0.40 and 1.71 for predicting no change", "least_change_taken_as_resolved": "0.8 eV"}}, "failed": {"a barrier's change between two metals on one substrate": "an error of 0.44 eV, against a bar of 0.40 and 0.38 for predicting no change", "work of separation": "an error in a change of 1.04 J/m², against a bar of 0.45 and 0.54 for predicting no change"}}, "known_limit": "Against measurements of liquid metals on crystals with a gap, this method's works of separation did worse than predicting no change. They are those of ideal, clean faces, and can be many times the measured ones, above all on diamond, SiC and nitrides.", "warnings": ["Only those faces of Ba₂TiO₄ that have small cells were tried, so it may have one of lower energy.", "Nothing tests how far the two crystals would react in time, or whether this interface could be grown. Other faces, endings or oxygen contents can give very different values."], "caution": "Some of these results are doubtful; see the notes after them.", "substrate": {"formula": "Ba2TiO4", "space_group": "P2_1/c", "lattice_lengths_A": [6.095, 7.654, 11.82], "face": "(10-1)", "cells_in_the_ending": 1, "outer_planes_before_relaxing": "O₂, O₂ at 1.2 Å, Ba₄Ti₂ at 1.5 Å, O₂ at 1.8 Å (the cut goes through a plane of O₄, and leaves it partly filled, with O₂)", "on_the_relaxed_bare_face": "each element's outermost atom lies at a depth of 0.0 Å for O, 0.5 Å for Ba and 1.2 Å for Ti", "hse06_gap_eV": 5.76, "r2scan_rvv10_gap_without_spin_orbit_coupling_eV": 4.77, "spin_orbit_coupling_included": true, "bare_ionisation_energy_eV": 6.06, "bare_electron_affinity_eV": 0.3}, "film": {"formula": "YIr2", "space_group": "Fd-3m", "lattice_lengths_A": [7.514, 7.514, 7.514], "face": "(110)", "cells_in_the_ending": 1, "outer_planes_before_relaxing": "Ir, Y₂Ir₂ at 1.3 Å, Ir₂ at 2.7 Å (the cut goes through a plane of Ir₂, and leaves it partly filled, with Ir)", "on_the_relaxed_bare_face": "each element's outermost atom lies at a depth of 0.0 Å for Ir and 1.0 Å for Y", "note": "The lattice lengths are the unstrained crystal's, and the bare levels the strained film's.", "bare_work_function_eV": 4.21}, "fit": "2 cells of YIr₂(110) on 1 of Ba₂TiO₄(10-1), with [001] along [010], in 80.3 Å² and 144 atoms; the film is strained by +1.9% and −1.2% in the plane and −0.3% along its normal", "values": {"electron_barrier_eV": 1.86, "hole_barrier_eV": 3.9, "work_of_separation_J_per_m2": 1.68, "shortest_distance_across_A": 2.09, "interface_dipole_eV": 2.05}, "standard_errors": {"work_of_separation_J_per_m2": 0.03, "electron_barrier_eV": 0.07, "hole_barrier_eV": 0.07, "interface_dipole_eV": 0.23, "shortest_distance_across_A": 0.02}, "definitions": {"electron_barrier_eV": "The substrate's conduction edge less the Fermi level.", "hole_barrier_eV": "The Fermi level less the substrate's valence edge.", "work_of_separation_J_per_m2": "The energy to part the interface into two relaxed slabs, with the film still strained.", "shortest_distance_across_A": "The shortest distance between an atom of the substrate and one of the film.", "interface_dipole_eV": "How far joining raises the film's levels against the substrate's, from where a common vacuum level puts them.", "standard_errors": "Rough allowances for tied endings, a field in a slab, charge in r²SCAN's bands or a semimetal's gap on the k-mesh. They aren't statistical, and leave out the method's own error."}, "search": ["the learned potential PET-MAD, with D3's dispersion, relaxed 32 placings of 3 pairs of endings, and has a work of separation of 1.72 J/m² for this one", "Ba₂TiO₄ ends, before relaxing and in one cell of its face, in O₂, O₂ at 1.2 Å, Ba₄Ti₂ at 1.5 Å, O₂ at 1.8 Å (the cut goes through a plane of O₄, and leaves it partly filled, with O₂)", "YIr₂ ends, before relaxing and in one cell of its face, in Ir, Y₂Ir₂ at 1.3 Å, Ir₂ at 2.7 Å (the cut goes through a plane of Ir₂, and leaves it partly filled, with Ir)"], "other_endings": ["in the same DFT with YIr₂ ending in Ir₂, Y₂Ir₂ at 1.3 Å, Ir₂ at 2.7 Å, which ranks 0.01 J/m² behind: electron barrier 1.72 eV, hole barrier 4.05 eV, dipole +2.51 eV and work of separation 1.75 J/m², with a bare work function of 4.53 eV for YIr₂ and Ir–O nearest across (its joined cell's furthest atom, of O, moved 1.32 Å; less sure, for a rearranged joined cell and a rearranged bare slab)", "in the same DFT with YIr₂ ending in Y₂Ir₂, Ir₂ at 1.3 Å, Y₂Ir₂ at 2.7 Å, which ranks 0.20 J/m² behind: electron barrier 1.48 eV, hole barrier 4.29 eV, dipole +1.85 eV and work of separation 1.54 J/m², with a bare work function of 3.63 eV for YIr₂ and Ir–O nearest across (its joined cell's furthest atom, of O, moved 1.05 Å; less sure, for a rearranged bare slab)", "another pair of endings ties with the first, in this ranking or in the potential's alone, so its values could have come first"], "bonding": "shortest distance across 2.09 Å (Ir–O, the film's atom first); contacts within 1.17 times their covalent radii and 0.7 Å of both atoms' shortest: Ir–O 2.5 per nm² at 2.09–2.15 Å, Y–O 3.7 per nm² at 2.12–2.33 Å, Ir–Ti 2.5 per nm² at 2.72–3.44 Å, Ir–Ba 3.7 per nm² at 3.30–4.14 Å, Y–Ba 2.5 per nm² at 3.89–4.10 Å", "structure": {"cell_A": [[7.654, 0.0, 0.0], [0.0, 10.497, 0.0], [0.0, 0.0, 44.8]], "symbols": "O O O O Ba Ba Ti Ti Ba Ba O O O O O O O O Ba Ba Ti Ti Ba Ba O O O O O O O O Ba Ba Ti Ti Ba Ba O O O O O O O O Ba Ba Ti Ti Ba Ba O O O O O O O O Ba Ba Ti Ti Ba Ba O O O O O O O O Ba Ba Ti Ti Ba Ba O O O O Ir Y Y Ir Ir Ir Ir Y Y Ir Ir Ir Ir Y Y Ir Ir Ir Ir Y Y Ir Ir Ir Ir Y Y Ir Ir Ir Ir Y Y Ir Ir Ir Ir Y Y Ir Ir Ir Ir Y Y Ir Ir Ir Ir Y Y Ir Ir Ir Ir Y Y Ir Ir Ir", "substrate_atoms": 84, "positions_from_the_learned_potential_A": [[0.94, 0.41, 6.65], [4.83, 2.4, 6.76], [5.27, 5.27, 7.77], [3.7, 9.78, 7.37], [3.8, 7.31, 8.06], [6.05, 0.28, 7.59], [5.72, 3.52, 7.85], [1.97, 10.09, 7.86], [2.19, 2.6, 7.12], [0.02, 6.22, 8.29], [7.55, 3.46, 7.8], [1.31, 8.5, 8.43], [1.93, 0.83, 9.23], [5.3, 2.92, 9.52], [2.4, 5.77, 9.49], [5.89, 7.61, 9.55], [6.22, 10.44, 10.4], [7.56, 5.06, 10.71], [0.02, 2.29, 10.69], [4.98, 5.15, 10.86], [5.53, 8.81, 10.87], [1.67, 5.25, 11.06], [1.2, 8.9, 11.06], [3.81, 1.31, 11.07], [3.76, 8.92, 11.07], [2.44, 3.67, 11.5], [2.03, 6.48, 12.35], [6.31, 8.31, 12.45], [1.34, 0.73, 12.49], [5.62, 2.57, 12.58], [5.21, 5.36, 13.53], [3.91, 0.06, 13.78], [3.83, 7.77, 13.84], [6.45, 0.15, 13.89], [5.97, 3.74, 13.93], [2.14, 0.24, 14.05], [2.62, 3.82, 14.09], [0.0, 6.7, 14.14], [0.08, 3.91, 14.2], [1.38, 9.12, 14.45], [1.79, 1.41, 15.4], [5.17, 3.25, 15.49], [2.49, 6.16, 15.53], [5.86, 8.0, 15.63], [6.27, 0.29, 16.57], [7.57, 5.49, 16.82], [7.65, 2.7, 16.89], [5.03, 5.58, 16.93], [5.51, 9.17, 16.97], [1.69, 5.67, 17.09], [1.21, 9.25, 17.13], [3.82, 1.64, 17.18], [3.74, 9.34, 17.24], [2.44, 4.05, 17.5], [2.03, 6.84, 18.44], [6.31, 8.68, 18.54], [1.34, 1.09, 18.57], [5.62, 2.93, 18.67], [5.1, 5.6, 19.88], [3.9, 0.49, 19.98], [3.89, 8.05, 19.91], [6.48, 0.62, 19.82], [6.06, 4.02, 20.05], [2.11, 0.48, 20.09], [2.55, 4.12, 20.25], [7.6, 7.0, 20.05], [0.13, 4.41, 19.87], [1.53, 9.26, 20.21], [1.61, 1.46, 21.54], [5.75, 3.23, 21.65], [1.84, 6.21, 21.86], [6.35, 7.85, 22.35], [6.12, 0.25, 22.25], [0.22, 4.47, 23.97], [7.57, 1.91, 23.52], [5.58, 5.52, 23.3], [5.88, 9.31, 23.3], [1.75, 5.36, 23.49], [1.54, 8.7, 22.84], [3.96, 1.63, 22.77], [3.96, 9.37, 23.09], [3.09, 4.1, 23.13], [1.57, 6.82, 24.62], [7.45, 9.76, 24.32], [3.39, 4.24, 38.15], [0.62, 4.24, 37.08], [2.79, 1.61, 37.19], [5.47, 2.93, 36.84], [5.47, 5.55, 36.84], [7.45, 1.61, 35.85], [3.55, 4.24, 35.62], [4.5, 1.62, 34.35], [6.45, 4.24, 34.35], [1.64, 5.56, 34.41], [1.64, 2.92, 34.4], [3.54, 4.24, 33.03], [7.39, 1.62, 33.09], [0.68, 4.24, 31.73], [2.59, 1.62, 31.73], [5.46, 2.93, 31.73], [5.46, 5.56, 31.73], [7.4, 1.62, 30.41], [3.56, 4.24, 30.41], [4.51, 1.61, 29.15], [6.45, 4.23, 29.1], [1.66, 5.56, 29.04], [1.64, 2.94, 29.1], [3.51, 4.23, 27.78], [7.5, 1.65, 27.59], [0.5, 4.37, 26.27], [2.71, 1.62, 26.5], [5.48, 2.93, 26.58], [5.4, 5.57, 26.62], [3.5, 4.08, 25.18], [3.39, 9.49, 38.15], [0.62, 9.49, 37.08], [2.79, 6.86, 37.19], [5.47, 8.18, 36.84], [5.47, 0.3, 36.84], [7.45, 6.86, 35.85], [3.55, 9.49, 35.62], [4.5, 6.87, 34.35], [6.45, 9.49, 34.35], [1.64, 0.32, 34.41], [1.64, 8.17, 34.4], [3.54, 9.49, 33.03], [7.39, 6.87, 33.09], [0.68, 9.49, 31.73], [2.59, 6.87, 31.73], [5.46, 8.18, 31.73], [5.46, 0.31, 31.73], [7.41, 6.86, 30.44], [3.56, 9.5, 30.39], [4.5, 6.88, 29.15], [6.44, 9.51, 29.13], [1.64, 0.31, 29.09], [1.64, 8.17, 29.05], [3.46, 9.49, 27.7], [7.35, 6.85, 27.78], [0.45, 9.47, 26.34], [2.77, 6.88, 26.39], [5.45, 8.15, 26.63], [5.45, 0.38, 26.66], [3.88, 9.54, 25.13]], "relaxed_positions_A": [[0.94, 0.41, 6.65], [4.83, 2.4, 6.76], [5.27, 5.27, 7.77], [3.7, 9.78, 7.37], [3.8, 7.31, 8.06], [6.05, 0.28, 7.59], [5.72, 3.52, 7.85], [1.97, 10.09, 7.86], [2.19, 2.6, 7.12], [0.02, 6.22, 8.29], [7.55, 3.46, 7.8], [1.31, 8.5, 8.43], [1.93, 0.83, 9.23], [5.3, 2.92, 9.52], [2.4, 5.77, 9.49], [5.89, 7.61, 9.55], [6.22, 10.44, 10.4], [7.56, 5.06, 10.71], [0.02, 2.29, 10.69], [4.98, 5.15, 10.86], [5.53, 8.81, 10.87], [1.67, 5.25, 11.06], [1.2, 8.9, 11.06], [3.81, 1.31, 11.07], [3.76, 8.92, 11.07], [2.44, 3.67, 11.5], [2.03, 6.48, 12.35], [6.31, 8.31, 12.45], [1.34, 0.73, 12.49], [5.62, 2.57, 12.58], [5.21, 5.36, 13.53], [3.91, 0.06, 13.78], [3.83, 7.77, 13.84], [6.45, 0.15, 13.89], [5.97, 3.74, 13.93], [2.14, 0.24, 14.05], [2.62, 3.82, 14.09], [0.0, 6.7, 14.14], [0.08, 3.91, 14.2], [1.38, 9.12, 14.45], [1.79, 1.41, 15.4], [5.17, 3.25, 15.49], [2.49, 6.16, 15.53], [5.86, 8.0, 15.63], [6.27, 0.29, 16.57], [7.57, 5.49, 16.82], [7.65, 2.7, 16.89], [5.03, 5.58, 16.93], [5.51, 9.17, 16.97], [1.69, 5.67, 17.09], [1.21, 9.25, 17.13], [3.82, 1.64, 17.18], [3.74, 9.34, 17.24], [2.44, 4.05, 17.5], [2.03, 6.84, 18.44], [6.31, 8.68, 18.54], [1.34, 1.09, 18.57], [5.62, 2.93, 18.67], [5.1, 5.59, 19.86], [3.9, 0.5, 19.94], [3.91, 8.04, 20.03], [6.47, 0.62, 19.87], [6.07, 4.02, 20.04], [2.11, 0.48, 20.08], [2.57, 4.14, 20.28], [7.61, 7.0, 20.05], [0.14, 4.4, 19.83], [1.55, 9.25, 20.18], [1.6, 1.43, 21.54], [5.78, 3.2, 21.64], [1.84, 6.22, 21.81], [6.25, 7.87, 22.26], [6.09, 0.25, 22.28], [0.24, 4.5, 23.95], [7.57, 1.9, 23.52], [5.58, 5.49, 23.27], [5.79, 9.28, 23.3], [1.78, 5.37, 23.46], [1.47, 8.74, 22.82], [3.93, 1.64, 22.82], [3.89, 9.39, 23.08], [3.15, 4.15, 23.06], [1.69, 6.86, 24.55], [7.36, 9.69, 24.32], [3.39, 4.25, 38.14], [0.62, 4.26, 37.06], [2.8, 1.63, 37.18], [5.47, 2.94, 36.82], [5.47, 5.56, 36.83], [7.45, 1.63, 35.84], [3.55, 4.26, 35.61], [4.5, 1.63, 34.34], [6.46, 4.26, 34.34], [1.64, 5.58, 34.4], [1.65, 2.94, 34.39], [3.54, 4.26, 33.01], [7.39, 1.64, 33.07], [0.68, 4.26, 31.72], [2.6, 1.64, 31.72], [5.47, 2.95, 31.72], [5.47, 5.57, 31.72], [7.37, 1.64, 30.36], [3.56, 4.27, 30.39], [4.52, 1.63, 29.14], [6.46, 4.26, 29.09], [1.66, 5.58, 29.04], [1.66, 2.95, 29.11], [3.57, 4.24, 27.79], [7.45, 1.66, 27.65], [0.52, 4.38, 26.25], [2.71, 1.65, 26.51], [5.5, 2.96, 26.55], [5.41, 5.58, 26.56], [3.46, 4.1, 25.18], [3.39, 9.5, 38.14], [0.62, 9.5, 37.06], [2.8, 6.88, 37.18], [5.47, 8.19, 36.82], [5.47, 0.32, 36.83], [7.45, 6.88, 35.84], [3.55, 9.51, 35.61], [4.5, 6.88, 34.34], [6.46, 9.51, 34.34], [1.64, 0.33, 34.4], [1.65, 8.19, 34.39], [3.54, 9.51, 33.01], [7.39, 6.88, 33.07], [0.68, 9.51, 31.72], [2.6, 6.88, 31.72], [5.47, 8.2, 31.72], [5.47, 0.33, 31.72], [7.38, 6.88, 30.38], [3.55, 9.51, 30.39], [4.49, 6.89, 29.12], [6.44, 9.51, 29.1], [1.65, 0.32, 29.07], [1.64, 8.18, 29.05], [3.5, 9.5, 27.75], [7.33, 6.88, 27.74], [0.49, 9.49, 26.31], [2.77, 6.9, 26.38], [5.42, 8.19, 26.55], [5.44, 0.38, 26.64], [3.72, 9.66, 25.15]], "largest_force_eV_per_A": 0.079}, "notes_on_the_results": {"warnings": ["Ba₂TiO₄'s bare levels, and so the dipole, are those of its partly filled plane, and may be far from a real surface's. So may the line-up, where the crystals hardly bond.", "The joined cell has rearranged, moving an atom of O in Ba₂TiO₄ by 1.7 Å, and another search could end elsewhere.", "Alone, the slab of Ba₂TiO₄ has rearranged, moving an atom of Ba by 1.3 Å. Its bare levels are that slab's, and the work is measured against it."]}, "run_times": ["structure search with the learned potential PET-MAD and D3 (144 atoms): 312 s on 16 vCPUs (Intel Xeon).", "r²SCAN+rVV10 potentials and edges of a bulk crystal in our DFT code (28 atoms): 15 s on 16 vCPUs (AMD EPYC).", "HSE06 band edges of a bulk crystal in our DFT code (28 atoms): 9 s on 60 vCPUs (AMD EPYC).", "r²SCAN+rVV10 relaxation of a slab in our DFT code, 7 runs (60 to 144 atoms): 47 to 682 s each on 16 vCPUs (Intel Xeon).", "r²SCAN+rVV10 single point of a slab in our DFT code, 3 runs (144 atoms): 135 to 195 s each on 60 vCPUs (AMD EPYC).", "r²SCAN+rVV10 single point of a slab in our DFT code, 4 runs (60 to 84 atoms): 74 to 170 s each on 16 vCPUs (Intel Xeon)."]}